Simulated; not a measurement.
{"formula": "La4PdAl12", "space_group": "Im-3m", "property": "orbital make-up of the electronic states", "method": {"name": "r²SCAN, with Löwdin's projections of the states", "program": "our DFT code", "known_error": "In our tests on 61 crystals, our DFT code and VASP agreed within 0.05 eV on a centre and 1 point on a share nine times in ten, but another choice of orbitals often changes a share by 10 to 60% of itself, and typically moves a centre by 0.1 eV, or by 0.3 for an early metal's d and 0.7 for a metal's p."}, "notes": ["Our DFT code projects the states on free atoms' orbitals, made orthogonal by Löwdin's method, and our own script averages over energy, so counts and shares are approximate.", "A shell's centre is the mean energy of the middle 80% of its filled states, over all its element's atoms, and its marks are the means around their 10% and 90% points. Its count includes its share of the bonds, so a formally empty shell has one too.", "Energies are from the Fermi level, and states are counted down to −12 eV, or −17 for La 5d and Al 3p. A shell may have gaps between its marks, so its centre is a mean and needn't be a level. Weight in a distant band can pull a mark far out, and the centre too.", "Densities of states are of both spins, and are converged to about 5%, except beside narrow peaks and in dips. Those at the Fermi level are averaged over about 0.1 eV, so beside a steep edge they take in its tail.", "The rest of the states lies in shells that aren't named, such as most elements' outer s, or in no orbital, as between the atoms. Most metals' empty p shells aren't projected on, so their neighbours' counts and shares take in part of that weight.", "The d shell of La is wide enough to take in part of the neighbours' states, so its weight in the filled states and at the Fermi level can be too high.", "The f shell of La is empty in the free atom, so its count is mixed in from other states, and its weight in the filled states and at the Fermi level depends much on the projection."], "values": {"filled_shells": {"La 5d": {"electrons_per_atom": 2.7, "centre_eV": -2.3, "lower_mark_eV": -5.5, "upper_mark_eV": -0.6}, "La 4f": {"electrons_per_atom": 0.1, "centre_eV": -1.4, "lower_mark_eV": -4.1, "upper_mark_eV": -0.2}, "Pd 4d": {"electrons_per_atom": 9.3, "centre_eV": -3.73, "lower_mark_eV": -4.8, "upper_mark_eV": -2.5}, "Al 3p": {"electrons_per_atom": 2.0, "centre_eV": -2.91, "lower_mark_eV": -8.8, "upper_mark_eV": -0.7}}, "states_at_the_fermi_level_per_eV_per_atom": 0.25, "mean_states_per_eV_per_atom_in_ranges_from_the_fermi_level": {"−1.5 to 0 eV": 0.51, "−0.3 to 0 eV": 0.28, "0 to 0.3 eV": 0.31, "0 to 1.5 eV": 0.42}, "shares_at_the_fermi_level_percent": {"Al 3p": 43, "La 5d": 32, "La 4f": 7, "Pd 4d": 2, "the rest": 17}, "states_at_the_fermi_level_per_eV_per_atom_of_its_element": {"La 5d": 0.34, "La 4f": 0.07, "Pd 4d": 0.068, "Al 3p": 0.15}}, "structure": {"cell": {"a": 8.934}, "sites": [["La", "8c", 0.25, 0.25, 0.25], ["Pd", "2a", 0, 0, 0], ["Al", "12d", 0.25, 0, 0.5], ["Al", "12e", 0.2942, 0, 0]], "relaxed_in": "r²SCAN", "starting_structure": "a guess, made by putting other elements into a known structure and scaling its cell"}, "ground_state": {"method": "r²SCAN", "program": "our DFT code", "energy_above_hull_meV_per_atom": 79, "magnetic_order": "none"}, "notes_on_the_results": {"notes": ["Within 1.5 eV of the Fermi level the density of states, per eV and atom and averaged over about 0.1 eV, is highest (0.79) at the lower end of that range. Within 1.5 eV of the Fermi level it is lowest (0.24) at −0.05 eV."]}, "run_times": {"this_property": ["Our DFT code, r²SCAN single point with density of states (17 atoms, 6×6×6 k-mesh, 11×11×11 k-mesh for the density of states): 17 s on 16 vCPUs (AMD EPYC)."]}}